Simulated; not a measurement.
{"reaction": "Rh(hfac)(CO) + N2H4 → Rh(hfac)(NH2)2(CO)", "what": "Oxidative addition in the gas: the metal inserts into the N–NH2 bond of N2H4.", "abbreviations": {"hfac": "hexafluoroacetylacetonate, C5HO2F6"}, "about": "One reaction of two uncharged molecules in the gas. The first is a precursor for atomic layer or chemical vapour deposition, a fragment of one or the product of its earlier exchanges, and the other a co-reactant, etchant, by-product or radical that it may meet. Such reactions run where doses overlap, and are only analogues of those on a surface. The reaction was listed by rule, so the same pair may react faster in another way, and its molecules may never have been made. Each is taken as a monomer, though some, such as BH3 and many of Al's, dimerise. Formulas show which atoms are joined, and no multiple bonds.", "method": {"program": "PySCF 2.15.1, in Gaussian basis sets with density fitting. Elements beyond Kr have scalar-relativistic core potentials, and lighter ones no relativity.", "search": "The learned potential OrbMol-v2 searched each molecule's shapes, conformers and spins. It sought the path from random guesses with the bonds half made, and by drawing the free molecules together, and followed each saddle down on both sides. Isomers of one complex are taken to interconvert freely.", "structures": "The lowest few forms of each molecule and the lowest path's saddles were relaxed in ωB97X-D3(BJ), in def2-TZVP with def2-SVP on C and H. So were that path's intermediates, and the reactants' complex and the deepest one where the potential binds them by over 34 kJ/mol, in one whole spin. That functional also gave the harmonic vibrations (by finite differences), the dipoles, the Mayer bond orders and the Hirshfeld charges, whose free atoms are spherical, spin-restricted Hartree–Fock ones.", "energies": "Single points on those structures in def2-TZVPD, with no counterpoise correction. ωB97M-V is the main method, and each molecule has the spin that is lowest in it. Open shells are unrestricted, and so is a singlet saddle, pair's complex or molecule with a partly filled d shell, where ωB97X-D3(BJ) finds that lower. Those states were tested for stability only in that functional, from which the others start. The d⁰ molecules of Cr, Ru and Os were tested too, unless a doubt says otherwise, but are taken as open shells only where all four functionals prefer that by 8 kJ/mol or more, since exact exchange favours it. Other singlet molecules are restricted and untested. r²SCAN has no exact exchange, and usually puts barriers too low. Spin–orbit coupling is left out, but for the levels of free O, OH and halogen atoms, which are from separate first-order PBE0 runs in our DFT code.", "thermal_terms": "Ideal gases at 1 bar, of rigid rotors with unscaled harmonic vibrations, each in one conformer. The entropy of modes under about 100 cm⁻¹ is damped by Grimme's formula. All the methods share these terms.", "rates": "Transition-state theory from the free reactants over each saddle, with Eckart's tunnelling. That is in series with their meeting, as hard spheres 5 Å across, and with the products' parting, by detailed balance with such a meeting (or for a single product, with its falling apart at kT/h). They're forward rates, in the limit of high pressure, with any complex in a steady state. An error of 10 kJ/mol changes one eightfold at 300 °C. The shared entropies' error can be tenfold too, and isn't in the spread."}, "known_errors": ["Against measurements on small molecules, ωB97M-V missed three of our five marks. Its reaction enthalpies are off by 7 kJ/mol on average (8%) in 27 cases with no transition metal, which passed, and by 20 (24%) in 14 with one, which missed. Its 16 rates of abstraction are off threefold on average, which passed. Its 12 other rates are off twentyfold, and their changes between like cases by 106%, which missed. The worst are its only two of transition metals: Ti(NMe2)4 with NH3 is ten million times too slow, for no known reason, and Fe(CO)4 with H2, which changes spin, 20,000 times too fast. Its 20 activation energies are off by 7 kJ/mol (42%), which missed. In that order CCSD(T), which lacks that Ti case, is off by 6%, 16%, elevenfold, eightfold and 21%. Four more cases have no calculated rate. Nearly all the rates are of silanes and germanes, and none is of Mo, W, Ru, Rh or Ir, nor of an exchange between centres, a silylation, an addition to an oxo or a transfer of O.", "In 47 random cases with a rate, most of them small, a separate search from other random starts gave one over ten times higher in 1 (2%), by 300,000 times, and over ten times lower in 2.", "DFT refines only the potential's lowest saddle for a stage, unless that fails. "], "molecules": {"Rh(hfac)(CO)": {"spin": "singlet", "other_spins_over_it_kJ_mol": {"triplet": {"ωB97M-V": 22.5, "PW6B95-D3(BJ)": 30.1, "PBE0-D3(BJ)": 24.9, "r²SCAN-D4": 31.2}}, "charges_e": ["Rh +0.31"], "dipole_D": 1.5, "symmetry_number": 1}, "N2H4": {"spin": "singlet", "reacting_bonds": ["N–N 1.42 Å, order 1.08"], "charges_e": ["N -0.23"], "dipole_D": 2.04, "symmetry_number": 2}, "Rh(hfac)(NH2)2(CO)": {"spin": "singlet", "reacting_bonds": ["Rh–N 1.97 Å, order 1.13", "Rh–N 1.91 Å, order 1.17"], "charges_e": ["Rh +0.52"], "dipole_D": 3.31, "symmetry_number": 1}}, "the_parted_bond_in_the_product": "N–N 3.19 Å, order 0.08", "reaction_enthalpy_at_298_K_kJ_mol": {"ωB97M-V": -111.5, "PW6B95-D3(BJ)": -110.7, "PBE0-D3(BJ)": -117.0, "r²SCAN-D4": -169.0, "range": "58.3 kJ/mol, 46% of their mean size", "signs": "agree"}, "of_which_zero_point_kJ_mol": 0.2, "reaction_entropy_at_298_K_J_mol_K": -170.4, "ωB97M-V_reaction_free_energy_at_1_bar_kJ_mol": {"100 °C": -47.7, "200 °C": -30.7, "300 °C": -14.1, "400 °C": 2.3}, "paths": [{"whole_spin": "singlet", "tries": 264, "path": "The lowest found. A lower one may exist.", "stages": [{"saddle_between": "the reactants' complex and the product, by descents in DFT", "imaginary_mode_cm-1": "960i", "enthalpy_over_the_free_reactants_at_298_K_kJ_mol": {"ωB97M-V": 35.5, "PW6B95-D3(BJ)": 24.3, "PBE0-D3(BJ)": 19.8, "r²SCAN-D4": -29.8, "range": "65.3 kJ/mol, 239% of their mean size", "signs": "differ"}, "of_which_zero_point_kJ_mol": -4.8, "entropy_at_298_K_J_mol_K": -171.6, "parting": ["N–N 1.96 Å, order 0.58"], "forming": ["Rh–N 2.28 Å, order 0.50", "Rh–N 1.97 Å, order 0.78"], "charge_on_the_first_reactants_atoms_e": -0.05, "spin_on_them": 0.42, "structure_Å": "Rh 0.00 0.00 0.00; C 0.04 -0.54 -1.77; O 0.05 -0.87 -2.86; O 0.03 0.80 1.91; C 0.81 0.43 2.82; C 1.81 -0.54 2.78; H 2.39 -0.73 3.68; C 2.11 -1.29 1.62; O 1.57 -1.25 0.49; C 3.24 -2.35 1.70; F 3.88 -2.34 2.88; F 4.15 -2.12 0.74; F 2.73 -3.57 1.51; C 0.58 1.20 4.14; F 1.38 0.79 5.14; F -0.69 1.03 4.55; F 0.79 2.51 3.96; N -2.15 -0.50 0.56; H -2.55 -0.02 1.36; H -2.91 -0.64 -0.11; N -1.56 1.17 -0.25; H -2.15 1.27 -1.06; H -1.72 1.89 0.45"}], "lowest_complexes_found": [{"what": "the reactants' complex", "enthalpy_over_the_free_reactants_at_298_K_kJ_mol": {"ωB97M-V": -178.1, "PW6B95-D3(BJ)": -176.4, "PBE0-D3(BJ)": -185.4, "r²SCAN-D4": -201.3, "range": "24.9 kJ/mol, 13% of their mean size", "signs": "agree"}, "entropy_at_298_K_J_mol_K": -169.6, "parting": ["N–N 1.45 Å, order 1.05"], "forming": ["Rh–N 2.99 Å, order 0.04", "Rh–N 2.06 Å, order 0.60"], "charge_on_the_first_reactants_atoms_e": -0.26}]}], "rates": {"°C": [100, 200, 300, 400], "log10_rate_constant_cm3_per_molecule_and_s": {"ωB97M-V": [-20.1, -19.0, -18.2, -17.5], "PW6B95-D3(BJ)": [-18.5, -17.7, -17.1, -16.7], "PBE0-D3(BJ)": [-17.9, -17.2, -16.7, -16.3], "r²SCAN-D4": [-11.2, -11.9, -12.3, -12.6], "range": [8.9, 7.1, 5.9, 4.9]}, "ωB97M-V_log10_chance_per_collision": [-10.7, -9.6, -8.9, -8.3], "ωB97M-V_limited_at_300_°C_by": "a saddle", "ωB97M-V_tunnelling_factor_at_the_highest_saddle": [1.9, 1.5, 1.3, 1.2]}, "doubts": ["A single product has to lose its energy in collisions, so at a reactor's low pressure the rate can be far lower, or the product may fall apart in another way.", "Some of these results are doubtful; see the notes after them."], "notes_on_the_results": {"doubts": ["The singlet saddle mixes spins (⟨S²⟩ is 0.29 in ωB97M-V, for 0), so one determinant describes it poorly, and nothing was projected out.", "At 100 °C and 1 bar a complex's free energy in ωB97M-V is 66 kJ/mol under both the free reactants' and the products'. So once collisions have cooled it the pair can be held there, and the products may come far more slowly than this rate, which counts only free reactants."]}, "run_times": ["search over shapes, conformers and spins, with the learned potential OrbMol-v2, 3 runs (6 to 23 atoms): 16 to 169 s each on 4 vCPUs (AMD EPYC, Intel Xeon).", "ωB97X-D3(BJ) relaxations and vibrations, and single points in four functionals, in PySCF (17 atoms): 8,843 s on 16 vCPUs (AMD EPYC).", "ωB97X-D3(BJ) relaxations and vibrations, and single points in four functionals, in PySCF (6 atoms): 35 s on 4 vCPUs (AMD EPYC).", "ωB97X-D3(BJ) relaxations and vibrations, and single points in four functionals, in PySCF (23 atoms): 7,722 s on 32 vCPUs (AMD EPYC).", "search for a reaction's path, with the learned potential OrbMol-v2, 3 runs (23 atoms): 605 to 1,069 s each on 16 vCPUs (AMD EPYC, Intel Xeon).", "ωB97X-D3(BJ) saddle search and vibrations, and single points in four functionals, in PySCF (23 atoms): 18,469 s on 32 vCPUs (AMD EPYC).", "ωB97X-D3(BJ) relaxation of a complex, its vibrations, and single points in four functionals, in PySCF (23 atoms): 4,317 s on 32 vCPUs (AMD EPYC)."]}